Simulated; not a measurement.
{"formula": "FrBaTaS4", "space_group": "P2_1/m", "property": "effective masses", "method": {"name": "r²SCAN+rVV10 without spin–orbit coupling or phonons, as the bare bands' conductivity masses, averaged over each edge's carriers at 300 K", "program": "The DFT code and BoltzTraP2 26.3.1", "known_error": "In our tests against HSE06 with spin–orbit coupling, r²SCAN's mean masses were 8% off for the electrons of 12 semiconductors and 13% off for the holes of nine, which were mostly too light."}, "notes": ["A carrier's mass is the harmonic mean over directions.", "The distance to the next band is the least at one k-point, among the states within 0.1 eV of the edge.", "Coordinates of k are in the reciprocal axes of the conventional cell.", "The remaining notes are on the crystal's structure and ground state.", "Nearly all the compounds of Fr from which the hull is built are copies of like elements' compounds, so a missing competing phase is likelier than usual.", "The gap in r²SCAN+rVV10 is typically 20 to 30% too narrow, by our tests."], "structure": {"cell": {"a": 6.807, "b": 7.074, "c": 10.044, "beta": 110.75}, "sites": [["Fr", "2e", 0.1551, 0.25, 0.4134], ["Ba", "2e", 0.2825, 0.25, 0.972], ["Ta", "2e", 0.6736, 0.25, 0.7989], ["S", "2e", 0.857, 0.25, 0.0382], ["S", "2e", 0.8971, 0.25, 0.6777], ["S", "4f", 0.5395, 0.0061, 0.2482]], "relaxed_in": "r²SCAN+rVV10", "starting_structure": "a guess, made by putting other elements into another crystal's structure, with its cell estimated from like compounds, by learned potentials and a fit to DFT's volumes"}, "values": {"electron_mass_mₑ": 3.0, "electron_masses_by_direction_mₑ": {"along b": 2.5, "at 21° from a": 2.6, "at 2° from [101]": 4.6}, "electron_density_of_states_mass_mₑ": 5.4, "effective_density_of_conduction_states_at_300_K_per_cm3": 3.1e+20, "conduction_bottom_at": "near k = (0.05, 0, −0.27)", "distance_to_the_next_conduction_band_eV": 0.0, "hole_mass_mₑ": 1.6, "hole_masses_by_direction_mₑ": {"along b": 0.66, "at 2° from a": 3.2, "at 2° from the normal to the ab plane": 26}, "hole_density_of_states_mass_mₑ": 2.9, "effective_density_of_valence_states_at_300_K_per_cm3": 1.2e+20, "valence_top_at": "zone-boundary point k = (0.5, 0, −0.5)", "distance_to_the_next_valence_band_eV": 0.06}, "ground_state": {"method": "r²SCAN+rVV10", "program": "dft", "energy_above_hull_meV_per_atom": 0, "magnetic_order": "none"}, "run_times": {"this_property": ["r²SCAN+rVV10 single point with band energies, 6 runs (14 atoms, 24 k-points): from 26 s (bands at 39 k-points) to 55 s (bands at 276 k-points) on 16 vCPUs (Intel Xeon), summing to 4.4 min.", "r²SCAN+rVV10 single point with band energies (14 atoms, 24 k-points, bands at 1 k-point): 49 s on 4 vCPUs (Intel Xeon).", "BoltzTraP2, band interpolation and Boltzmann transport (14 atoms, 8 bands, 620 irreducible k-points): 30 s on 4 vCPUs (AMD EPYC).", "Together these used 76 vCPU-minutes."]}}